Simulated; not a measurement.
{"formula": "BaVOF5", "space_group": "Pbcm", "property": "effective masses", "method": {"name": "r²SCAN without spin–orbit coupling or phonons, as the bare bands' conductivity masses, averaged over each edge's carriers at 300 K", "program": "The DFT code and BoltzTraP2 26.3.1"}, "notes": ["A carrier's mass is the harmonic mean over directions.", "The distance to the next band is the least at one k-point, among the states within 0.1 eV of the edge.", "Values are capped at 50 mₑ. A heavier mass is only rough, and the interpolation's noise can make it far too light.", "Coordinates of k are in the reciprocal axes of the conventional cell.", "The remaining notes are on the crystal's structure and ground state.", "In our tests on thirteen oxides of pentavalent V, the gap in r²SCAN was from 13% narrower than the measured one to 30% wider, and more often wider."], "caution": "Some of these results are doubtful; see the notes after them.", "values": {"electron_mass_mₑ": "over 50", "electron_masses_by_direction_mₑ": {"along c": "over 50", "along b": "over 50", "along a": "over 50"}, "electron_density_of_states_mass_mₑ": "over 50", "conduction_bottom_at": "zone-boundary point k = (0, 0.5, 0)", "distance_to_the_next_conduction_band_eV": 0.0, "hole_mass_mₑ": 8.9, "hole_masses_by_direction_mₑ": {"along c": 4.0, "along a": 22, "along b": 26}, "hole_density_of_states_mass_mₑ": 8.3, "effective_density_of_valence_states_at_300_K_per_cm3": 6e+20, "valence_top_at": "Γ", "distance_to_the_next_valence_band_eV": 0.0}, "structure": {"cell": {"a": 4.912, "b": 9.935, "c": 9.81}, "sites": [["Ba", "4c", -0.0149, 0.25, 0], ["V", "4d", 0.4073, 0.5506, 0.25], ["O", "4d", 0.3494, 0.9476, 0.25], ["F", "4d", 0.0769, 0.6843, 0.25], ["F", "8e", 0.1979, 0.0268, 0.6157], ["F", "8e", 0.4728, 0.1683, 0.1179]], "relaxed_in": "r²SCAN", "starting_structure": "a guess, made by putting other elements into another crystal's structure, and relaxing or resizing it with learned potentials"}, "ground_state": {"method": "r²SCAN", "program": "dft", "energy_above_hull_meV_per_atom": 0, "magnetic_order": "none"}, "notes_on_the_results": {"notes": ["The conduction band comes within 0.02 eV of its bottom at Γ too.", "Electrons, whose edge lies at the zone-boundary point k = (0, 0.5, 0): 240 mₑ along c, 350 along b and 4900 along a, with a harmonic mean of 410. Their band comes within 0.02 eV of that edge at Γ, where the gap counts as direct. Their density-of-states mass, with all bands and valleys, is 54 mₑ. Two bands meet at the edge, to within 5 meV.", "A check of the slopes at some points suggests that the interpolation makes the electrons about 13% too heavy."], "on_the_method": {"known_error": "We have no test on bands as narrow as its electrons' and holes', whose masses depend strongly on the functional, and whose real carriers often hop as small polarons."}}, "run_times": {"this_property": ["r²SCAN single point with band energies, 5 runs (32 atoms, 24 k-points): from 10 s (bands at 28 k-points) to 48 s (bands at 320 k-points) on 16 vCPUs (AMD EPYC), summing to 2.5 min.", "r²SCAN single point with band energies (32 atoms, 24 k-points, bands at 1 k-point): 20 s on 4 vCPUs (AMD EPYC).", "BoltzTraP2, band interpolation and Boltzmann transport (32 atoms, 17 bands, 230 irreducible k-points): 5 s on 4 vCPUs (Intel Xeon).", "Together these used 41 vCPU-minutes."]}}